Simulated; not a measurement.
{"formula": "Ba2Al2Bi3", "space_group": "C2/m", "property": "orbital make-up of the electronic states", "method": {"name": "r²SCAN+rVV10, with Löwdin's projections of the states", "program": "our DFT code", "known_error": "In our tests on 61 crystals, our DFT code and VASP agreed within 0.05 eV on a centre and 1 point on a share nine times in ten, but another choice of orbitals often changes a share by 10 to 60% of itself, and typically moves a centre by 0.1 eV, or by 0.3 for an early metal's d and 0.7 for a metal's p."}, "notes": ["Our DFT code projects the states on free atoms' orbitals, made orthogonal by Löwdin's method, and our own script averages over energy, so counts and shares are approximate.", "A shell's centre is the mean energy of the middle 80% of its filled states, over all its element's atoms, and its marks are the means around their 10% and 90% points. Its count includes its share of the bonds, so a formally empty shell has one too.", "Energies are from the Fermi level, and states are counted down to −17 eV. A shell may have gaps between its marks, so its centre is a mean and needn't be a level. Weight in a distant band can pull a mark far out, and the centre too.", "Densities of states are of both spins, and are converged to about 5%, except beside narrow peaks and in dips. Those at the Fermi level are averaged over about 0.1 eV, so beside a steep edge they take in its tail.", "The rest of the states lies in shells that aren't named, such as most elements' outer s, or in no orbital, as between the atoms. Most metals' empty p shells aren't projected on, so their neighbours' counts and shares take in part of that weight.", "The empty d shell of Ba is projected on for the shares, and not for the counts.", "The d shell of Ba is wide enough to take in part of the neighbours' states, so its weight at the Fermi level can be too high.", "These states are calculated without spin–orbit coupling, which would split Ba 5p and Bi 6p."], "values": {"filled_shells": {"Ba 5p": {"electrons_per_atom": 6.0, "centre_eV": -14.15, "lower_mark_eV": -14.4, "upper_mark_eV": -13.7}, "Al 3p": {"electrons_per_atom": 1.9, "centre_eV": null, "lower_mark_eV": null, "upper_mark_eV": -1.1}, "Bi 6s": {"electrons_per_atom": 1.7, "centre_eV": -10.97, "lower_mark_eV": -11.9, "upper_mark_eV": -7.5}, "Bi 6p": {"electrons_per_atom": 4.0, "centre_eV": -2.44, "lower_mark_eV": -5.3, "upper_mark_eV": -0.9}}, "states_at_the_fermi_level_per_eV_per_atom": 0.21, "mean_states_per_eV_per_atom_in_ranges_from_the_fermi_level": {"−1.5 to 0 eV": 0.4, "−0.3 to 0 eV": 0.29, "0 to 0.3 eV": 0.099, "0 to 1.5 eV": 0.39}, "shares_at_the_fermi_level_percent": {"Bi 6p": 35, "Ba 5d": 20, "Al 3p": 16, "Bi 6s": 4, "the rest": 26}, "states_at_the_fermi_level_per_eV_per_atom_of_its_element": {"Ba 5d": 0.15, "Al 3p": 0.12, "Bi 6s": 0.018, "Bi 6p": 0.17}}, "structure": {"cell": {"a": 17.49, "b": 4.709, "c": 15.136, "beta": 128.29}, "sites": [["Ba", "4i", 0.1059, 0, 0.3506], ["Ba", "4i", 0.1368, 0, 0.0403], ["Al", "4i", 0.2394, 0, 0.6978], ["Al", "4i", 0.4293, 0, 0.3324], ["Bi", "4i", 0.1543, 0, 0.8078], ["Bi", "4i", 0.3509, 0, 0.4457], ["Bi", "4i", 0.4374, 0, 0.8446]], "relaxed_in": "r²SCAN+rVV10", "starting_structure": "a guess, made by putting other elements into a known structure and scaling its cell"}, "ground_state": {"method": "r²SCAN+rVV10", "program": "our DFT code", "energy_above_hull_meV_per_atom": 89, "magnetic_order": "none"}, "notes_on_the_results": {"notes": ["Part of Al 3p lies far down, among the s bands, which pull its lower mark down to −11.4 eV, and can pull its centre too, which comes out at −3.92 eV, so neither is given as a value.", "Within 1.5 eV of the Fermi level the density of states, per eV and atom and averaged over about 0.1 eV, is highest (0.80) at the lower end of that range. Within 1.5 eV of the Fermi level it is lowest (0.080) at +0.20 eV."]}, "run_times": {"this_property": ["Our DFT code, r²SCAN+rVV10 single point with density of states, 2 runs (14 atoms, 8×8×8 k-mesh, 15×15×15 k-mesh for the density of states): 4.5 to 5.1 min each on 16 vCPUs (AMD EPYC).", "Of these, the runs added for the analysis of the shells (methods run: r²SCAN+rVV10) used 71 vCPU-minutes.", "Of these, the runs added for the analysis of the Fermi level (methods run: r²SCAN+rVV10) used 81 vCPU-minutes.", "A calculation may also rest on runs that weren't added for it."]}}